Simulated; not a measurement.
{"material": "F-43m AlSb(110) on Fm-3m HfO₂(110)", "family": "junctions of semiconductors and insulators", "design": {"substrate": "HfO2 Fm-3m", "film": "AlSb", "fit": 1}, "method": "One abrupt interface between two stoichiometric slabs in vacuum, at 0 K, with the film strained to the substrate. Indices are on the axes of each space group's standard setting. Each crystal was relaxed beforehand in r²SCAN+rVV10 in VASP. The learned potential PET-MAD ranked its faces and endings, and with D3 chose the arrangement, and but for magnetic metals and some other magnets set the film's thinning and inner displacements and each slab's far face, which DFT holds as they are. r²SCAN+rVV10 in our DFT code (PAW, 480 eV, dipole correction) relaxed up to 6 Å on each side of the interface, and the same atoms of each slab alone, for up to three pairs of endings. The values are those of the pair with the highest work of separation less the cost of its two cuts, which is the potential's less what the bare slabs gain in DFT. Band edges are those of the unstrained bulk crystals in HSE06, plus any spin–orbit shift from r²SCAN in VASP, lined up by the atoms' potentials in each slab's middle, and followed to the interface along any field there.", "check_against_measurements": {"summary": "The valence offsets were compared with published measurements on 103 pairs, whatever face was measured, and the conduction offsets on 40, many of them derived from measured gaps. They were 0.91 and 0.93 eV off (root mean square). Half of the valence offsets were within 0.38 eV, but 19 missed by over 1 eV, and the worst by 3.9 eV. Sorted afterwards, those with a face that is said to be made neutral by a partly filled plane, or with a warning of a field, did no better than predicting no change, and those with a gap of over 6 eV were about 1.2 eV off. The work and the dipole are unchecked. About a fifth of the library was added after this comparison: most of its magnets, ordered alloys and semimetals, every crystal of over 24 atoms, and those with Pr, Nd or a noble gas.", "properties": {"valence offset": {"bar": "missed, with a mean error in a change of 0.92 eV, against a bar of 0.35 and 1.76 for predicting no change", "least_change_taken_as_resolved": "0.95 eV"}, "conduction offset": {"bar": "missed, with a mean error in a change of 0.70 eV, against a bar of 0.35 and 1.42 for predicting no change", "least_change_taken_as_resolved": "0.95 eV"}}}, "known_limit": "Our DFT code often warns that a k-mesh, which is shifted off Γ, lacks the crystal's symmetry. For 107 bulk crystals with that warning, the HSE06 gaps were within 0.1 eV of VASP's. Its effect on the slabs is untested.", "warnings": ["Nothing tests how far the two crystals would react in time, or whether this interface could be grown. Other faces, endings or oxygen contents can give very different values."], "caution": "Some of these results are doubtful; see the notes after them.", "substrate": {"formula": "HfO2", "space_group": "Fm-3m", "lattice_lengths_A": [5.038, 5.038, 5.038], "face": "(110)", "cells_in_the_ending": 1, "outer_planes_before_relaxing": "HfO₂, HfO₂ at 1.8 Å", "on_the_relaxed_bare_face": "each element's outermost atom lies at a depth of 0.0 Å for O and 0.3 Å for Hf", "hse06_gap_eV": 5.43, "r2scan_rvv10_gap_without_spin_orbit_coupling_eV": 4.29, "spin_orbit_coupling_included": true, "bare_ionisation_energy_eV": 6.61, "bare_electron_affinity_eV": 1.18}, "film": {"formula": "AlSb", "space_group": "F-43m", "lattice_lengths_A": [6.165, 6.165, 6.165], "face": "(110)", "cells_in_the_ending": 1, "outer_planes_before_relaxing": "AlSb, AlSb at 2.2 Å", "on_the_relaxed_bare_face": "each element's outermost atom lies at a depth of 0.0 Å for Sb and 0.8 Å for Al", "note": "The lattice lengths are the unstrained crystal's, and the bare levels the strained film's.", "hse06_gap_eV": 1.55, "r2scan_rvv10_gap_without_spin_orbit_coupling_eV": 1.45, "spin_orbit_coupling_included": true, "bare_ionisation_energy_eV": 5.06, "bare_electron_affinity_eV": 3.51}, "fit": "2 cells of AlSb(110) on 3 of HfO₂(110), with [001] along [1-1-2], in 53.8 Å² and 143 atoms; the film is strained by +0.1% and +0.1% in the plane and +0.0% along its normal", "values": {"valence_offset_eV": 4.13, "conduction_offset_eV": 0.25, "work_of_separation_J_per_m2": 1.32, "shortest_distance_across_A": 1.76, "interface_dipole_eV": 2.57, "alignment": "staggered (type II), with the lower conduction edge in HfO₂ and the higher valence edge in AlSb"}, "standard_errors": {}, "definitions": {"valence_offset_eV": "The film's valence edge less the substrate's.", "conduction_offset_eV": "The film's conduction edge less the substrate's.", "work_of_separation_J_per_m2": "The energy to part the interface into two relaxed slabs, with the film still strained.", "shortest_distance_across_A": "The shortest distance between an atom of the substrate and one of the film.", "interface_dipole_eV": "How far joining raises the film's levels against the substrate's, from where a common vacuum level puts them."}, "search": ["the learned potential PET-MAD, with D3's dispersion, relaxed 32 placings, and has a work of separation of 1.46 J/m² for this one", "HfO₂ ends, before relaxing and in one cell of its face, in HfO₂, HfO₂ at 1.8 Å", "AlSb ends, before relaxing and in one cell of its face, in AlSb, AlSb at 2.2 Å"], "other_endings": [], "bonding": "shortest distance across 1.76 Å (Al–O, the film's atom first); contacts within 1.17 times their covalent radii and 0.7 Å of both atoms' shortest: Al–O 3.7 per nm² at 1.76–1.82 Å, Sb–Hf 3.7 per nm² at 2.90–3.11 Å", "structure": {"cell_A": [[3.562, 5.038, 0.0], [-7.125, 5.038, 0.0], [0.0, 0.0, 56.0]], "symbols": "Hf O O Hf O O Hf O O Hf O O Hf O O Hf O O Hf O O Hf O O Hf O O Hf O O Hf O O Hf O O Hf O O Hf O O Hf O O Hf O O Hf O O Hf O O Hf O O Hf O O Hf O O Hf O O Hf O O Hf O O Hf O O Hf O O Hf O O Hf O O Hf O O Hf O O Hf O O Hf O O Hf O O Al Sb Al Sb Al Sb Al Sb Al Sb Al Sb Al Sb Al Sb Al Sb Al Sb Al Sb Al Sb Al Sb Al Sb Al Sb Al Sb Al Sb Al Sb Al Sb Al Sb Al Sb Al Sb", "substrate_atoms": 99, "positions_from_the_learned_potential_A": [[0.0, 5.03, 6.97], [-1.78, 6.25, 6.72], [-5.34, 3.82, 6.72], [-1.78, 7.55, 8.37], [-3.56, 3.76, 8.54], [-3.56, 6.3, 8.54], [-3.56, 5.04, 10.4], [-1.78, 6.3, 10.32], [-5.34, 3.78, 10.32], [-1.78, 7.56, 12.11], [-3.56, 8.82, 12.11], [-0.0, 6.3, 12.11], [-3.56, 5.04, 13.89], [-1.78, 6.3, 13.89], [-1.78, 8.82, 13.89], [-1.78, 7.56, 15.67], [-3.56, 8.82, 15.67], [-3.56, 6.3, 15.67], [-3.56, 5.04, 17.45], [-1.78, 6.3, 17.45], [-1.78, 8.82, 17.45], [-1.78, 7.56, 19.23], [-3.56, 8.82, 19.23], [-3.56, 6.3, 19.23], [-3.58, 4.95, 20.99], [-1.91, 6.21, 21.12], [-1.68, 8.71, 21.11], [-1.96, 7.38, 22.96], [-3.62, 8.87, 22.63], [-3.85, 6.46, 23.16], [-3.75, 5.01, 24.74], [-1.73, 5.9, 24.46], [-5.42, 3.84, 24.34], [-3.56, 5.03, 6.97], [-5.34, 6.25, 6.72], [1.78, 3.82, 6.72], [-5.34, 7.55, 8.37], [-3.56, 8.8, 8.54], [0.0, 1.26, 8.54], [3.56, 5.04, 10.4], [-5.34, 6.3, 10.32], [1.78, 3.78, 10.32], [1.78, 2.52, 12.11], [0.0, 3.78, 12.11], [-3.56, 6.3, 12.11], [-0.0, 0.0, 13.89], [-5.34, 6.3, 13.89], [1.78, 3.78, 13.89], [1.78, 2.52, 15.67], [-0.0, 3.78, 15.67], [-0.0, 1.26, 15.67], [0.0, 0.0, 17.45], [-5.34, 6.3, 17.45], [1.78, 3.78, 17.45], [1.78, 2.52, 19.23], [0.0, 3.78, 19.23], [-0.0, 1.26, 19.23], [-7.01, 5.05, 20.96], [-5.29, 6.24, 20.99], [1.62, 3.74, 21.03], [1.72, 2.7, 22.77], [-0.17, 3.89, 22.97], [0.17, 1.31, 22.87], [3.51, 5.0, 24.4], [-5.84, 5.98, 25.58], [1.84, 3.81, 24.52], [-3.56, 10.07, 6.97], [1.78, 6.25, 6.72], [-1.78, 3.82, 6.72], [-1.78, 2.52, 8.37], [0.0, 3.76, 8.54], [0.0, 6.3, 8.54], [-0.0, 5.04, 10.4], [-1.78, 1.26, 10.32], [-1.78, 3.78, 10.32], [-1.78, 2.52, 12.11], [-3.56, 3.78, 12.11], [-0.0, 1.26, 12.11], [0.0, 5.04, 13.89], [-1.78, 1.26, 13.89], [-1.78, 3.78, 13.89], [-1.78, 2.52, 15.67], [-3.56, 3.78, 15.67], [0.0, 6.3, 15.67], [-0.0, 5.04, 17.45], [-1.78, 1.26, 17.45], [-1.78, 3.78, 17.45], [-1.78, 2.52, 19.23], [-3.56, 3.78, 19.23], [0.0, 6.3, 19.23], [-0.07, 5.06, 20.97], [1.85, 6.23, 21.08], [-1.75, 3.71, 20.96], [-1.78, 2.5, 22.73], [-3.18, 4.0, 22.99], [-0.02, 6.47, 22.72], [0.19, 5.23, 24.51], [-1.73, 1.37, 24.52], [-3.0, 3.71, 25.95], [1.46, 2.16, 48.48], [0.4, 4.44, 49.28], [1.17, 5.51, 46.96], [0.29, 0.48, 46.82], [1.2, 1.77, 44.66], [0.31, 4.3, 44.71], [1.18, 5.53, 42.5], [0.29, 0.49, 42.5], [1.18, 1.75, 40.32], [0.29, 4.27, 40.32], [1.18, 5.53, 38.14], [0.29, 0.49, 38.14], [1.18, 1.75, 35.96], [0.29, 4.27, 35.96], [1.18, 5.53, 33.78], [0.29, 0.49, 33.78], [1.15, 1.73, 31.54], [0.33, 4.27, 31.61], [1.2, 5.52, 29.38], [0.31, 0.53, 29.31], [-5.72, 6.86, 27.13], [0.21, 4.24, 27.31], [-2.11, 4.67, 48.48], [-3.16, 6.96, 49.28], [-2.39, 8.03, 46.96], [-3.28, 3.0, 46.82], [-2.37, 4.29, 44.66], [-3.25, 6.81, 44.71], [-2.38, 8.05, 42.5], [-3.27, 3.01, 42.5], [-2.38, 4.27, 40.32], [-3.27, 6.79, 40.32], [-2.38, 8.05, 38.14], [-3.27, 3.01, 38.14], [-2.38, 4.27, 35.96], [-3.27, 6.79, 35.96], [-2.38, 8.05, 33.78], [-3.27, 3.01, 33.78], [-2.35, 4.29, 31.62], [-3.29, 6.79, 31.63], [-2.42, 8.08, 29.45], [-3.32, 2.97, 29.55], [-2.42, 4.33, 27.47], [-3.12, 6.94, 27.24]], "relaxed_positions_A": [[0.0, 5.03, 6.97], [-1.78, 6.25, 6.72], [-5.34, 3.82, 6.72], [-1.78, 7.55, 8.37], [-3.56, 3.76, 8.54], [-3.56, 6.3, 8.54], [-3.56, 5.04, 10.4], [-1.78, 6.3, 10.32], [-5.34, 3.78, 10.32], [-1.78, 7.56, 12.11], [-3.56, 8.82, 12.11], [0.0, 6.3, 12.11], [-3.56, 5.04, 13.89], [-1.78, 6.3, 13.89], [-1.78, 8.82, 13.89], [-1.78, 7.56, 15.67], [-3.56, 8.82, 15.67], [-3.56, 6.3, 15.67], [-3.56, 5.04, 17.45], [-1.78, 6.3, 17.45], [-1.78, 8.82, 17.45], [-1.78, 7.56, 19.23], [-3.56, 8.82, 19.23], [-3.56, 6.3, 19.23], [-3.57, 4.94, 21.09], [-1.9, 6.2, 21.09], [-1.68, 8.69, 21.11], [-1.95, 7.35, 22.96], [-3.63, 8.84, 22.62], [-3.85, 6.41, 23.07], [-3.76, 5.05, 24.79], [-1.72, 5.9, 24.43], [-5.38, 3.87, 24.25], [-3.56, 5.03, 6.97], [-5.34, 6.25, 6.72], [1.78, 3.82, 6.72], [-5.34, 7.55, 8.37], [-3.56, 8.8, 8.54], [0.0, 1.26, 8.54], [3.56, 5.04, 10.4], [-5.34, 6.3, 10.32], [1.78, 3.78, 10.32], [1.78, 2.52, 12.11], [0.0, 3.78, 12.11], [-3.56, 6.3, 12.11], [0.0, 0.0, 13.89], [-5.34, 6.3, 13.89], [1.78, 3.78, 13.89], [1.78, 2.52, 15.67], [0.0, 3.78, 15.67], [0.0, 1.26, 15.67], [0.0, 0.0, 17.45], [-5.34, 6.3, 17.45], [1.78, 3.78, 17.45], [1.78, 2.52, 19.23], [0.0, 3.78, 19.23], [0.0, 1.26, 19.23], [-7.0, 5.05, 20.99], [-5.3, 6.21, 20.96], [1.6, 3.7, 21.03], [1.72, 2.69, 22.78], [-0.17, 3.89, 22.96], [0.19, 1.27, 22.85], [3.53, 4.97, 24.42], [-5.82, 5.98, 25.55], [1.83, 3.79, 24.5], [-3.56, 10.07, 6.97], [1.78, 6.25, 6.72], [-1.78, 3.82, 6.72], [-1.78, 2.52, 8.37], [0.0, 3.76, 8.54], [0.0, 6.3, 8.54], [-0.0, 5.04, 10.4], [-1.78, 1.26, 10.32], [-1.78, 3.78, 10.32], [-1.78, 2.52, 12.11], [-3.56, 3.78, 12.11], [0.0, 1.26, 12.11], [0.0, 5.04, 13.89], [-1.78, 1.26, 13.89], [-1.78, 3.78, 13.89], [-1.78, 2.52, 15.67], [-3.56, 3.78, 15.67], [0.0, 6.3, 15.67], [0.0, 5.04, 17.45], [-1.78, 1.26, 17.45], [-1.78, 3.78, 17.45], [-1.78, 2.52, 19.23], [-3.56, 3.78, 19.23], [0.0, 6.3, 19.23], [-0.07, 5.06, 21.01], [1.86, 6.2, 21.07], [-1.74, 3.69, 20.95], [-1.78, 2.48, 22.74], [-3.13, 4.0, 22.97], [-0.02, 6.48, 22.68], [0.21, 5.22, 24.54], [-1.72, 1.35, 24.5], [-3.02, 3.69, 25.9], [1.42, 2.16, 48.44], [0.37, 4.44, 49.24], [1.14, 5.52, 46.92], [0.25, 0.48, 46.78], [1.16, 1.77, 44.62], [0.28, 4.3, 44.67], [1.15, 5.54, 42.47], [0.26, 0.5, 42.47], [1.15, 1.76, 40.28], [0.26, 4.28, 40.28], [1.15, 5.54, 38.1], [0.26, 0.5, 38.1], [1.15, 1.76, 35.92], [0.26, 4.28, 35.92], [1.15, 5.54, 33.74], [0.26, 0.5, 33.74], [1.12, 1.74, 31.53], [0.28, 4.27, 31.56], [1.18, 5.55, 29.39], [0.28, 0.52, 29.28], [-5.75, 6.84, 27.15], [0.19, 4.25, 27.27], [-2.14, 4.68, 48.44], [-3.2, 6.96, 49.24], [-2.42, 8.04, 46.92], [-3.31, 3.0, 46.78], [-2.4, 4.29, 44.62], [-3.28, 6.82, 44.67], [-2.41, 8.05, 42.47], [-3.3, 3.02, 42.47], [-2.41, 4.28, 40.28], [-3.3, 6.8, 40.28], [-2.41, 8.05, 38.1], [-3.3, 3.02, 38.1], [-2.41, 4.28, 35.92], [-3.3, 6.8, 35.92], [-2.41, 8.05, 33.74], [-3.3, 3.02, 33.74], [-2.39, 4.29, 31.6], [-3.34, 6.79, 31.58], [-2.44, 8.07, 29.44], [-3.35, 3.0, 29.49], [-2.44, 4.34, 27.43], [-3.14, 7.01, 27.13]], "largest_force_eV_per_A": 0.032}, "notes_on_the_results": {"warnings": ["The joined cell has rearranged, moving an atom of O in HfO₂ by 1.8 Å, and another search could end elsewhere.", "The crystals have begun to react or mix, and the values include that. These atoms have lost at least half of their shortest bonds to their own crystal, and are bonded to the other: 1 O of HfO₂ (from Hf to Al)."]}, "run_times": ["structure search with the learned potential PET-MAD and D3 (143 atoms): 443 s on 16 vCPUs (AMD EPYC).", "r²SCAN+rVV10 potentials and edges of a bulk crystal in our DFT code, 2 runs (2 to 3 atoms): 7 to 8 s each on 16 vCPUs (AMD EPYC, Intel Xeon).", "HSE06 band edges of a bulk crystal in our DFT code, 2 runs (2 to 3 atoms): 8 to 15 s each on 16 vCPUs (AMD EPYC, Intel Xeon).", "r²SCAN+rVV10 relaxation of a slab in our DFT code, 3 runs (44 to 143 atoms): 38 to 1,055 s each on 16 vCPUs (AMD EPYC, Intel Xeon).", "r²SCAN+rVV10 single point of a slab in our DFT code, 3 runs (44 to 143 atoms): 45 to 461 s each on 16 vCPUs (AMD EPYC, Intel Xeon)."]}